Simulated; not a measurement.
{"property": "local vibrational modes of a defect", "host": "hexagonal La₂O₃", "formula": "La2O3", "defect": "Al on a site of La paired with an interstitial H", "symbol": "Al_La–H_i", "charge": "+1", "space_group_of_the_host": "P-3m1", "series": ["Local modes of an interstitial H paired with another defect, in hexagonal La₂O₃", "Local modes of Al_La–H_i in hexagonal La₂O₃, by charge", "Local modes of Al_La–H_i(+1) across hosts"], "method": "Every value is calculated by DFT, and not measured, in the plane-wave PAW program VASP 6.6.1, and is in the meta-GGA r²SCAN unless it's under another method's name. The cell has 70 sites, on the lattice of r²SCAN in our DFT code, with one mean-value k-point, a cutoff of 500 eV and the PAW files Al, H_GW, La_GW and O_GW_new. Its charge has a uniform background, and its forces no correction for that. Each run began with a rough one in PBEsol, from neutral atoms, whose mismatch in charge can set off a BRMIX warning there. The form and spin that it starts from were the lowest at this charge in HSE06, in a search of many sites, shapes and spins in our DFT code, on an earlier build, in which this charge is stable for some Fermi levels. That leaves out states whose carrier spreads into the host's bands. Such a search misses a lower form in about 4% of cases. r²SCAN relaxed that start, and moved each light atom (H#2 and Al#1) by ±0.02 Å along three axes. The other force constants began as the perfect supercell's in r²SCAN, with guessed springs for new bonds. Those that a local mode needs were then calculated, by further moves along it, until at least 95% of it lay along calculated moves. That analysis is by our own code. To compare methods, the screened hybrid HSE06 and the GGAs PBEsol and RPBE were each set to relax the defect in that cell, and to move it there along the highest of those modes, up to three (only the highest of a degenerate set), allowing for a small change in their shape. All keep that one lattice. Each method's own would change its values. A stretch's anharmonic levels solve Schrödinger's equation on r²SCAN's curve along that mode alone. That leaves out its coupling to bends, rotation and the neighbours' own motion, which matters most for H between two atoms or in a strong hydrogen bond. There is no dispersion term, spin–orbit coupling, temperature or zero-point expansion of the lattice.", "lab_check": "For modes of H, r²SCAN passed a check against 43 measured lines, mostly stretches, in Si, Ge, III–V and II–VI compounds and oxides. Taking the anharmonic fundamental where one is given, it was 3.3% off on average and 12% at worst, and its changes between defects in one host were 15% off, with the right sign in all 61 that were over 3%. Ten of those stretches have only a harmonic value, which was 5% too high on average. With the same anharmonic shifts, HSE06 was about 4% off (mostly too high), PBEsol 6% (mostly too low) and RPBE 3%. For modes of heavier atoms, r²SCAN passed a check against 45 measured lines in semiconductors, with none in an oxide. It found no mode for one. Its harmonic values of the rest were 2.0% off on average and 9% at worst, and its changes between defects in one host were 8% off, with the right sign in 269 of the 270 that were over 3%. HSE06 was about 2% off, and PBEsol and RPBE 3 to 4% too low. Over both H and heavier atoms, 45 isotope shifts were 4.6% off. Most of the measured lines were read in abstracts, reviews and tables, and no mode in a gap of the host's bands was among them.", "known_error": "In 95 defects in oxides, nitrides and other crystals with wide gaps, a cell of about twice this size changed local modes by 0.5% on average and 2.6% at most, but for one that relaxed otherwise. A 2×2×2 k-mesh changed those of about 120 defects by 0.2% on average and 3% at most. Harder PAW files at 950 eV changed 115 defects' modes by 0.5% on average and 7% at most. Moving every atom changed three defects' by at most 0.2%. A mode near a band's edge can count as local in one cell and not in another, and one can be missed if it's weakly localised, above all in a gap, or if it lies mostly on a displaced neighbour. Under 1,000 cm⁻¹ HSE06's values, which come from its forces, are now and then rough. ", "definitions": "A local mode here lies outside the perfect crystal's phonon bands (over 1% above their top, or in a gap and 2.5% clear of them), and has at least 30% of its kinetic energy on the light atoms and their neighbours. The defect's other atoms may have modes of their own, which are given apart, and only where they were calculated and lie over 2% above the bands. The point group is that of the atoms within about 3 Å of the defect, to 0.05 Å. Modes that it makes degenerate are given as one, at their mean, since the cell's shape and its k-points can split them, and can lower the point group too. Wavenumbers are harmonic unless they're called anharmonic, and are for each element's commonest isotope. Whether a mode shows in infrared absorption or Raman scattering isn't calculated. A light atom's force constants and own wavenumbers are with every other atom held, along its three principal axes, and aren't lines of a spectrum. Its quartiles are those of the wavenumbers among which its kinetic energy along that axis is shared once all atoms move. Inside the host's bands these are rough, since they rest mostly on the perfect crystal's force constants, and are no sharp lines. A small v is a vacancy.", "notes": ["PBEsol has no values, as by our test it relaxed to another structure, or put the unpaired electrons elsewhere.", "RPBE has no value for a mode that may mix strongly with others in that method, or that it found unstable."], "structure_in_r²SCAN": {"shape": "One Al lies 0.87 Å from a 7-fold site of La, with 4 O at 1.79 to 1.80 Å. One H lies between the sites, with 1 O at 0.97 Å. Those two atoms are 2.49 Å apart.", "point_group": "C1, but within 0.15 Å of Cs", "atoms_Å": {"Al#1": "0.000 0.000 0.000", "H#2": "-0.033 1.720 1.797", "O#3": "-0.008 2.407 2.485", "O#4": "-0.010 -1.779 0.203", "O#5": "1.504 0.904 0.361", "O#6": "-1.489 0.950 0.325", "O#7": "-0.005 0.049 -1.796", "La#8": "1.977 3.345 0.843", "La#9": "-2.002 3.409 0.830", "La#10": "-1.996 1.106 3.897"}, "largest_force_left_eV/Å": 0.01}, "electrons_in_r²SCAN": {"net_spin_μB": 0, "least_gap_within_one_spin_at_the_k_point_eV": 4.2, "energies_of_other_net_spins_above_it_unrelaxed_eV": {"2 μB": 4.28}}, "top_of_the_host's_phonon_bands_in_r²SCAN": "552 cm⁻¹, from the force constants of a perfect cell of 120 sites. Those lack the long-range field of the longest longitudinal optical waves, which may lie higher, or in a gap. Without that field a gap among the optical bands can also close, and a mode in it then isn't listed.", "local_modes": [{"r²SCAN_wavenumber_cm⁻¹": 3580, "degeneracy": 1, "lies": "549% above the host's phonon bands", "motion": "It mainly stretches O#3–H#2.", "shares_of_its_kinetic_energy": {"H#2": 0.94, "O#3": 0.06}, "moves_for_a_longest_of_1": {"H#2": "-0.02 -0.71 -0.70", "O#3": "0.00 0.04 0.04"}, "changes_of_bonds_with_those_moves": {"H#2–O#3": 1.06, "H#2–La#8": 0.2, "H#2–La#9": 0.17, "H#2–La#10": 0.34}, "direction_of_H#2's_move": "46° from the c axis", "isotopes_in_r²SCAN": [{"change": "D in place of H at H#2", "wavenumber_cm⁻¹": 2605, "shift_cm⁻¹": -974.9, "ratio_of_H's_to_D's": 1.374}, {"change": "¹⁸O in place of ¹⁶O at O#3", "wavenumber_cm⁻¹": 3569, "shift_cm⁻¹": -11.5}], "anharmonic_in_r²SCAN": {"fundamental_cm⁻¹": 3393, "change_from_the_harmonic_%": -5.2, "first_overtone_cm⁻¹": 6590, "fundamental_with_D_cm⁻¹": 2507, "ratio_of_H's_to_D's": 1.353, "change_in_O#3–H#2_in_Å_and_energy_in_eV": ["-0.254 2.911", "-0.127 0.497", "0.000 0.000", "0.127 0.268", "0.254 0.813", "0.381 1.405", "0.507 1.951"]}, "by_method_cm⁻¹": {"r²SCAN": 3580, "HSE06": 3651, "RPBE": 3373}, "methods'_range_as_%_of_their_mean": 7.9}, {"r²SCAN_wavenumber_cm⁻¹": 804, "degeneracy": 1, "lies": "46% above the host's phonon bands", "motion": "H#2 moves across its bond to O#3: a bend, or wag.", "shares_of_its_kinetic_energy": {"H#2": 0.95, "O#3": 0.02}, "moves_for_a_longest_of_1": {"H#2": "-0.13 -0.70 0.70"}, "changes_of_bonds_with_those_moves": {"H#2–La#8": 0.75, "H#2–La#9": 0.58, "H#2–La#10": -0.74}, "direction_of_H#2's_move": "45° from the c axis", "isotopes_in_r²SCAN": [{"change": "D in place of H at H#2", "wavenumber_cm⁻¹": 584, "shift_cm⁻¹": -220.3, "ratio_of_H's_to_D's": 1.377}, {"change": "¹⁸O in place of ¹⁶O at O#3", "wavenumber_cm⁻¹": 803, "shift_cm⁻¹": -1.0}], "by_method_cm⁻¹": {"r²SCAN": 804, "HSE06": 816, "RPBE": 858}, "methods'_range_as_%_of_their_mean": 6.5}, {"r²SCAN_wavenumber_cm⁻¹": 690, "degeneracy": 1, "lies": "25% above the host's phonon bands", "motion": "It's shared by Al#1 and H#2.", "shares_of_its_kinetic_energy": {"Al#1": 0.36, "O#5": 0.23, "H#2": 0.18, "O#4": 0.11, "O#6": 0.03}, "moves_for_a_longest_of_1": {"Al#1": "0.22 0.16 0.05", "H#2": "0.97 -0.20 0.17", "O#3": "-0.05 0.00 -0.01", "O#4": "-0.03 -0.19 0.03", "O#5": "-0.22 -0.15 -0.09", "O#6": "-0.09 0.05 0.04", "O#7": "-0.02 0.00 -0.07"}, "changes_of_bonds_with_those_moves": {"H#2–La#8": -0.54, "H#2–La#9": 0.87, "H#2–La#10": 0.49, "Al#1–O#4": 0.35, "Al#1–O#5": -0.56, "Al#1–O#6": 0.19, "Al#1–O#7": 0.11}, "direction_of_Al#1's_move": "79° from the c axis", "isotopes_in_r²SCAN": [{"change": "D in place of H at H#2", "wavenumber_cm⁻¹": 673, "shift_cm⁻¹": -17.2, "ratio_of_H's_to_D's": 1.025}, {"change": "¹⁸O in place of ¹⁶O at O#5", "wavenumber_cm⁻¹": 685, "shift_cm⁻¹": -5.9}], "by_method_cm⁻¹": {"r²SCAN": 690, "HSE06": 686}, "methods'_range_as_%_of_their_mean": 0.7}, {"r²SCAN_wavenumber_cm⁻¹": 687, "degeneracy": 1, "lies": "25% above the host's phonon bands", "shares_of_its_kinetic_energy": {"Al#1": 0.4, "O#4": 0.25, "O#6": 0.19, "H#2": 0.1}, "moves_for_a_longest_of_1": {"Al#1": "-0.19 0.34 0.06", "H#2": "-1.00 0.00 0.05", "O#3": "0.05 0.00 0.00", "O#4": "0.01 -0.40 0.07", "O#6": "0.26 -0.20 -0.11", "O#7": "0.03 -0.01 -0.08"}, "changes_of_bonds_with_those_moves": {"H#2–La#8": 0.75, "H#2–La#9": -0.7, "H#2–La#10": -0.71, "Al#1–O#4": 0.73, "Al#1–O#6": -0.69, "Al#1–O#7": 0.13}, "direction_of_Al#1's_move": "82° from the c axis", "isotopes_in_r²SCAN": [{"change": "D in place of H at H#2", "no_value": "It then mixes with other modes, or no longer counts as local."}]}, {"r²SCAN_wavenumber_cm⁻¹": 668, "degeneracy": 1, "lies": "21% above the host's phonon bands", "motion": "It mainly stretches O#7–Al#1.", "shares_of_its_kinetic_energy": {"O#7": 0.5, "O#5": 0.18, "O#6": 0.14, "Al#1": 0.1, "O#4": 0.06}, "moves_for_a_longest_of_1": {"Al#1": "-0.03 -0.14 0.32", "H#2": "0.10 0.09 -0.08", "O#4": "-0.01 -0.35 0.07", "O#5": "0.49 0.31 0.13", "O#6": "-0.43 0.28 0.12", "O#7": "0.01 0.06 -1.00"}, "changes_of_bonds_with_those_moves": {"H#2–La#8": -0.16, "H#2–La#10": 0.14, "Al#1–O#4": 0.19, "Al#1–O#5": 0.63, "Al#1–O#6": 0.51, "Al#1–O#7": 1.32}, "isotopes_in_r²SCAN": [{"change": "¹⁸O in place of ¹⁶O at O#7", "wavenumber_cm⁻¹": 652, "shift_cm⁻¹": -16.3}]}, {"r²SCAN_wavenumber_cm⁻¹": 628, "degeneracy": 1, "lies": "14% above the host's phonon bands", "shares_of_its_kinetic_energy": {"Al#1": 0.25, "O#4": 0.2, "O#5": 0.2, "O#7": 0.1, "H#2": 0.09, "O#6": 0.07}, "moves_for_a_longest_of_1": {"Al#1": "-0.06 0.04 -0.32", "H#2": "0.97 -0.18 0.14", "O#4": "-0.01 -0.37 0.10", "O#5": "0.33 0.17 0.10", "O#6": "-0.15 0.12 0.12", "O#7": "-0.02 -0.01 0.28"}, "changes_of_bonds_with_those_moves": {"H#2–La#8": -0.56, "H#2–La#9": 0.86, "H#2–La#10": 0.52, "Al#1–O#4": 0.46, "Al#1–O#5": 0.47, "Al#1–O#6": 0.19, "Al#1–O#7": -0.6}, "direction_of_Al#1's_move": "12° from the c axis", "isotopes_in_r²SCAN": [{"change": "D in place of H at H#2", "no_value": "It then mixes with other modes, or no longer counts as local."}]}, {"r²SCAN_wavenumber_cm⁻¹": 624, "degeneracy": 1, "lies": "13% above the host's phonon bands", "motion": "It's shared by Al#1 and H#2.", "shares_of_its_kinetic_energy": {"H#2": 0.52, "O#6": 0.23, "Al#1": 0.13, "O#5": 0.05, "O#4": 0.03}, "moves_for_a_longest_of_1": {"Al#1": "-0.08 0.00 0.05", "H#2": "0.99 -0.09 0.05", "O#4": "0.00 0.05 -0.02", "O#5": "0.07 0.01 -0.02", "O#6": "0.15 -0.06 -0.01"}, "changes_of_bonds_with_those_moves": {"H#2–La#8": -0.66, "H#2–La#9": 0.79, "H#2–La#10": 0.61, "Al#1–O#5": 0.12, "Al#1–O#6": -0.24}, "direction_of_H#2's_move": "87° from the c axis", "isotopes_in_r²SCAN": [{"change": "D in place of H at H#2", "no_value": "It then mixes with other modes, or no longer counts as local."}, {"change": "¹⁸O in place of ¹⁶O at O#6", "wavenumber_cm⁻¹": 613, "shift_cm⁻¹": -11.3}]}], "light_atoms_in_r²SCAN": [{"atom": "H#2", "neighbours_Å": {"O#3": 0.973, "La#8": 2.756, "La#9": 2.769, "La#10": 2.94}, "nearest_N_O_or_F_that_it_faces": "O#6, at 2.21 Å from it and 3.00 Å from O#3, with an angle of 137° at the H", "principal_axes": [{"axis": "0.02 0.71 0.70", "force_constant_eV/Å²": 44.8, "own_wavenumber_cm⁻¹": 3476, "quartiles_cm⁻¹": [3580, 3580, 3580]}, {"axis": "0.12 0.69 -0.71", "force_constant_eV/Å²": 2.32, "own_wavenumber_cm⁻¹": 790, "quartiles_cm⁻¹": [800, 800, 800]}, {"axis": "0.99 -0.10 0.07", "force_constant_eV/Å²": 1.4, "own_wavenumber_cm⁻¹": 614, "quartiles_cm⁻¹": [620, 620, 690]}], "harmonic_zero_point_energy_saved_by_D_meV": 86}, {"atom": "Al#1", "neighbours_Å": {"O#4": 1.791, "O#5": 1.792, "O#6": 1.796, "O#7": 1.797}, "principal_axes": [{"axis": "-0.06 -0.96 -0.29", "force_constant_eV/Å²": 27.2, "own_wavenumber_cm⁻¹": 524, "quartiles_cm⁻¹": [290, 480, 690]}, {"axis": "1.00 -0.07 0.06", "force_constant_eV/Å²": 24.6, "own_wavenumber_cm⁻¹": 498, "quartiles_cm⁻¹": [290, 420, 690]}, {"axis": "-0.07 -0.28 0.96", "force_constant_eV/Å²": 21.7, "own_wavenumber_cm⁻¹": 468, "quartiles_cm⁻¹": [270, 420, 630]}]}], "bonds_by_method_Å": {"H#2–O#3": {"r²SCAN": 0.973, "HSE06": 0.969, "RPBE": 0.985}, "H#2···O#6": {"r²SCAN": 2.209, "HSE06": 2.201, "RPBE": 1.975}, "mean from Al#1 to O#4, O#5, O#6 and O#7": {"r²SCAN": 1.794, "HSE06": 1.793, "RPBE": 1.808}}, "host_crystal": {"primitive_cell_Å": ["3.9352 0.0000 0.0000", "-1.9676 3.4080 0.0000", "0.0000 0.0000 6.1270"], "supercell_matrices": {"70 sites": [[2, -1, 0], [-1, -3, -1], [1, 3, -1]]}}, "run_times": ["r²SCAN relaxation, force constants and local modes, in VASP, in the small cell (71 atoms): 11,243 s on 16 vCPUs (Intel Xeon).", "HSE06 relaxation and displacements, in VASP, in the small cell (71 atoms): 7,348 s on 32 vCPUs (AMD EPYC).", "PBEsol relaxation and displacements, in VASP, in the small cell (71 atoms): 3,108 s on 16 vCPUs (Intel Xeon).", "RPBE relaxation and displacements, in VASP, in the small cell (71 atoms): 2,335 s on 16 vCPUs (Intel Xeon).", "r²SCAN single point at another spin, in VASP, in the small cell (71 atoms): 414 s on 16 vCPUs (Intel Xeon)."]}